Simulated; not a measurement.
{"reaction": "ScCp2Cl + GeH3 → ScCp2 + GeH3Cl", "what": "Abstraction in the gas: GeH3 takes Cl from Sc.", "abbreviations": {"Cp": "cyclopentadienyl, C5H5"}, "about": "One reaction of two uncharged molecules in the gas. The first is a precursor for atomic layer or chemical vapour deposition, a fragment of one or the product of its earlier exchanges, and the other a co-reactant, etchant, by-product or radical that it may meet. Such reactions run where doses overlap, and are only analogues of those on a surface. The reaction was listed by rule, so the same pair may react faster in another way, and its molecules may never have been made. Each is taken as a monomer, though some, such as BH3 and many of Al's, dimerise. Formulas show which atoms are joined, and no multiple bonds.", "method": {"program": "PySCF 2.15.1, in Gaussian basis sets with density fitting. Elements beyond Kr have scalar-relativistic core potentials, and lighter ones no relativity.", "search": "The learned potential OrbMol-v2 searched each molecule's shapes, conformers and spins. It sought the path from random guesses with the bonds half made, and by drawing the free molecules together, and followed each saddle down on both sides. Isomers of one complex are taken to interconvert freely.", "structures": "The lowest few forms of each molecule and the lowest path's saddles were relaxed in ωB97X-D3(BJ), in def2-TZVP with def2-SVP on C and H. So were that path's intermediates, and the reactants' complex and the deepest one where the potential binds them by over 34 kJ/mol, in one whole spin. That functional also gave the harmonic vibrations (by finite differences), the dipoles, the Mayer bond orders and the Hirshfeld charges, whose free atoms are spherical, spin-restricted Hartree–Fock ones.", "energies": "Single points on those structures in def2-TZVPD, with no counterpoise correction. ωB97M-V is the main method, and each molecule has the spin that is lowest in it. Open shells are unrestricted, and so is a singlet saddle, pair's complex or molecule with a partly filled d shell, where ωB97X-D3(BJ) finds that lower. Those states were tested for stability only in that functional, from which the others start. The d⁰ molecules of Cr, Ru and Os were tested too, unless a doubt says otherwise, but are taken as open shells only where all four functionals prefer that by 8 kJ/mol or more, since exact exchange favours it. Other singlet molecules are restricted and untested. r²SCAN has no exact exchange, and usually puts barriers too low. Spin–orbit coupling is left out, but for the levels of free O, OH and halogen atoms, which are from separate first-order PBE0 runs in our DFT code.", "thermal_terms": "Ideal gases at 1 bar, of rigid rotors with unscaled harmonic vibrations, each in one conformer. The entropy of modes under about 100 cm⁻¹ is damped by Grimme's formula. All the methods share these terms.", "rates": "Transition-state theory from the free reactants over each saddle, with Eckart's tunnelling. That is in series with their meeting, as hard spheres 5 Å across, and with the products' parting, by detailed balance with such a meeting (or for a single product, with its falling apart at kT/h). They're forward rates, in the limit of high pressure, with any complex in a steady state. An error of 10 kJ/mol changes one eightfold at 300 °C. The shared entropies' error can be tenfold too, and isn't in the spread."}, "known_errors": ["Against measurements on small molecules, ωB97M-V missed three of our five marks. Its reaction enthalpies are off by 7 kJ/mol on average (8%) in 27 cases with no transition metal, which passed, and by 20 (24%) in 14 with one, which missed. Its 16 rates of abstraction are off threefold on average, which passed. Its 12 other rates are off twentyfold, and their changes between like cases by 106%, which missed. The worst are its only two of transition metals: Ti(NMe2)4 with NH3 is ten million times too slow, for no known reason, and Fe(CO)4 with H2, which changes spin, 20,000 times too fast. Its 20 activation energies are off by 7 kJ/mol (42%), which missed. In that order CCSD(T), which lacks that Ti case, is off by 6%, 16%, elevenfold, eightfold and 21%. Four more cases have no calculated rate. Nearly all the rates are of silanes and germanes, and none is of Mo, W, Ru, Rh or Ir, nor of an exchange between centres, a silylation, an addition to an oxo or a transfer of O.", "In 47 random cases with a rate, most of them small, a separate search from other random starts gave one over ten times higher in 1 (2%), by 300,000 times, and over ten times lower in 2.", "DFT refines only the potential's lowest saddle for a stage, unless that fails. "], "molecules": {"ScCp2Cl": {"spin": "singlet", "reacting_bonds": ["Sc–Cl 2.37 Å, order 1.00"], "charges_e": ["Sc +0.44"], "dipole_D": 3.62, "symmetry_number": 1}, "GeH3": {"spin": "doublet", "dipole_D": 0.02, "symmetry_number": 3}, "ScCp2": {"spin": "doublet", "charges_e": ["Sc +0.34"], "dipole_D": 0.02, "symmetry_number": 10}, "GeH3Cl": {"spin": "singlet", "reacting_bonds": ["Ge–Cl 2.15 Å, order 1.01"], "charges_e": ["Ge +0.33"], "dipole_D": 2.04, "symmetry_number": 3}}, "reaction_enthalpy_at_298_K_kJ_mol": {"ωB97M-V": 72.5, "PW6B95-D3(BJ)": 75.7, "PBE0-D3(BJ)": 73.2, "r²SCAN-D4": 87.2, "range": "14.7 kJ/mol, 19% of their mean size", "signs": "agree"}, "of_which_zero_point_kJ_mol": 0.4, "ωB97M-V_reaction_free_energy_at_1_bar_kJ_mol": {"100 °C": 71.3, "200 °C": 71.5, "300 °C": 71.9, "400 °C": 72.4}, "paths": [{"whole_spin": "doublet", "tries": 88, "path": "The lowest found. A lower one may exist.", "stages": [{"no_barrier": "On the potential the free products can fall together into the reactants' complex with no barrier. ωB97X-D3(BJ) single points at 19 places on that approach, from +8 to -129 kJ/mol over those molecules in their lowest spins, show none over 4 kJ/mol, though one between two of them wouldn't show, and that functional and basis tend to bind more than ωB97M-V does."}], "lowest_complexes_found": [{"what": "the reactants' complex", "enthalpy_over_the_free_reactants_at_298_K_kJ_mol": {"ωB97M-V": -30.5, "PW6B95-D3(BJ)": -43.4, "PBE0-D3(BJ)": -41.2, "r²SCAN-D4": -38.1, "range": "12.9 kJ/mol, 34% of their mean size", "signs": "agree"}, "entropy_at_298_K_J_mol_K": -161.0, "parting": ["Sc–Cl 2.43 Å, order 0.85"], "forming": ["Ge–Cl 2.86 Å, order 0.20"], "other_bonds_between_the_two": ["Sc–Ge 2.88 Å, order 0.45"], "charge_on_the_first_reactants_atoms_e": -0.05, "spin_on_them": 0.4}]}], "rates": {"no_saddle": "The methods enter only by the reaction's free energy, so their agreement says nothing of the rate's error.", "°C": [100, 200, 300, 400], "log10_rate_constant_cm3_per_molecule_and_s": {"ωB97M-V": [-19.5, -17.4, -16.0, -15.1], "PW6B95-D3(BJ)": [-20.0, -17.8, -16.3, -15.3], "PBE0-D3(BJ)": [-19.6, -17.5, -16.1, -15.1], "r²SCAN-D4": [-21.6, -19.0, -17.4, -16.2], "range": [2.1, 1.6, 1.4, 1.1]}, "ωB97M-V_log10_chance_per_collision": [-10.0, -7.9, -6.6, -5.7], "ωB97M-V_limited_at_300_°C_by": "the products' parting, so this is only a ceiling, and the need to line up can make the real rate far lower"}, "run_times": ["search over shapes, conformers and spins, with the learned potential OrbMol-v2, 4 runs (4 to 22 atoms): 11 to 123 s each on 4 vCPUs (AMD EPYC, Intel Xeon).", "ωB97X-D3(BJ) relaxations and vibrations, and single points in four functionals, in PySCF, 2 runs (21 to 22 atoms): 3,565 to 3,930 s each on 8 vCPUs (AMD EPYC).", "ωB97X-D3(BJ) relaxations and vibrations, and single points in four functionals, in PySCF, 2 runs (4 to 5 atoms): 32 to 82 s each on 4 vCPUs (AMD EPYC).", "search for a reaction's path, with the learned potential OrbMol-v2 (26 atoms): 691 s on 16 vCPUs (Intel Xeon).", "ωB97X-D3(BJ) single points along a path, in PySCF (26 atoms): 3,701 s on 16 vCPUs (Intel Xeon).", "ωB97X-D3(BJ) relaxation of a complex, its vibrations, and single points in four functionals, in PySCF (26 atoms): 4,842 s on 16 vCPUs (Intel Xeon)."]}